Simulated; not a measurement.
{"material": "F-43m CdS(110) on P2₁/c As₂Se₃(010)", "family": "junctions of semiconductors and insulators", "design": {"substrate": "As2Se3", "film": "CdS F-43m", "fit": 1}, "method": "One abrupt interface between two stoichiometric slabs in vacuum, at 0 K, with the film strained to the substrate. Indices are on the axes of each space group's standard setting. Each crystal was relaxed beforehand in r²SCAN+rVV10 in VASP. The learned potential PET-MAD ranked its faces and endings, and with D3 chose the arrangement, and but for magnetic metals and some other magnets set the film's thinning and inner displacements and each slab's far face, which DFT holds as they are. r²SCAN+rVV10 in our DFT code (PAW, 480 eV, dipole correction) relaxed up to 6 Å on each side of the interface, and the same atoms of each slab alone, for up to three pairs of endings. The values are those of the pair with the highest work of separation less the cost of its two cuts, which is the potential's less what the bare slabs gain in DFT. Band edges are those of the unstrained bulk crystals in HSE06, plus any spin–orbit shift from r²SCAN in VASP, lined up by the atoms' potentials in each slab's middle, and followed to the interface along any field there.", "check_against_measurements": {"summary": "The valence offsets were compared with published measurements on 103 pairs, whatever face was measured, and the conduction offsets on 40, many of them derived from measured gaps. They were 0.91 and 0.93 eV off (root mean square). Half of the valence offsets were within 0.38 eV, but 19 missed by over 1 eV, and the worst by 3.9 eV. Sorted afterwards, those with a face that is said to be made neutral by a partly filled plane, or with a warning of a field, did no better than predicting no change, and those with a gap of over 6 eV were about 1.2 eV off. The work and the dipole are unchecked. About a fifth of the library was added after this comparison: most of its magnets, ordered alloys and semimetals, every crystal of over 24 atoms, and those with Pr, Nd or a noble gas.", "properties": {"valence offset": {"bar": "missed, with a mean error in a change of 0.92 eV, against a bar of 0.35 and 1.76 for predicting no change", "least_change_taken_as_resolved": "0.95 eV"}, "conduction offset": {"bar": "missed, with a mean error in a change of 0.70 eV, against a bar of 0.35 and 1.42 for predicting no change", "least_change_taken_as_resolved": "0.95 eV"}}}, "known_limit": "Our DFT code often warns that a k-mesh, which is shifted off Γ, lacks the crystal's symmetry. For 107 bulk crystals with that warning, the HSE06 gaps were within 0.1 eV of VASP's. Its effect on the slabs is untested.", "warnings": ["Nothing tests how far the two crystals would react in time, or whether this interface could be grown. Other faces, endings or oxygen contents can give very different values."], "substrate": {"formula": "As2Se3", "space_group": "P2_1/c", "lattice_lengths_A": [4.306, 9.982, 12.828], "face": "(010)", "cells_in_the_ending": 1, "outer_planes_before_relaxing": "Se₂, As₂Se at 1.0 Å, As₂Se at 2.2 Å, Se₂ at 3.0 Å", "on_the_relaxed_bare_face": "each element's outermost atom lies at a depth of 0.0 Å for Se and 0.8 Å for As", "hse06_gap_eV": 1.96, "r2scan_rvv10_gap_without_spin_orbit_coupling_eV": 1.47, "spin_orbit_coupling_included": true, "bare_ionisation_energy_eV": 5.66, "bare_electron_affinity_eV": 3.7}, "film": {"formula": "CdS", "space_group": "F-43m", "lattice_lengths_A": [5.862, 5.862, 5.862], "face": "(110)", "cells_in_the_ending": 1, "outer_planes_before_relaxing": "CdS, CdS at 2.1 Å", "on_the_relaxed_bare_face": "each element's outermost atom lies at a depth of 0.0 Å for S and 0.6 Å for Cd", "note": "The lattice lengths are the unstrained crystal's, and the bare levels the strained film's.", "hse06_gap_eV": 2.11, "r2scan_rvv10_gap_without_spin_orbit_coupling_eV": 1.5, "spin_orbit_coupling_included": true, "bare_ionisation_energy_eV": 6.68, "bare_electron_affinity_eV": 4.57}, "fit": "2 cells of CdS(110) on 1 of As₂Se₃(010), with [1-10] along [100], in 52.2 Å² and 94 atoms; the film is strained by +4.2% and +3.1% in the plane and −3.6% along its normal", "values": {"valence_offset_eV": -0.56, "conduction_offset_eV": -0.42, "work_of_separation_J_per_m2": 0.37, "shortest_distance_across_A": 3.26, "interface_dipole_eV": 0.46, "alignment": "staggered (type II), with the lower conduction edge in CdS and the higher valence edge in As₂Se₃"}, "standard_errors": {}, "definitions": {"valence_offset_eV": "The film's valence edge less the substrate's.", "conduction_offset_eV": "The film's conduction edge less the substrate's.", "work_of_separation_J_per_m2": "The energy to part the interface into two relaxed slabs, with the film still strained.", "shortest_distance_across_A": "The shortest distance between an atom of the substrate and one of the film.", "interface_dipole_eV": "How far joining raises the film's levels against the substrate's, from where a common vacuum level puts them."}, "search": ["the learned potential PET-MAD, with D3's dispersion, relaxed 32 placings, and has a work of separation of 0.38 J/m² for this one", "As₂Se₃ ends, before relaxing and in one cell of its face, in Se₂, As₂Se at 1.0 Å, As₂Se at 2.2 Å, Se₂ at 3.0 Å", "CdS ends, before relaxing and in one cell of its face, in CdS, CdS at 2.1 Å"], "other_endings": [], "bonding": "shortest distance across 3.26 Å (S–As, the film's atom first); contacts within 1.17 times their covalent radii and 0.7 Å of both atoms' shortest: none", "structure": {"cell_A": [[4.306, 0.0, 0.0], [-0.109, 12.122, 0.0], [0.0, 0.0, 60.48]], "symbols": "Se Se As As Se Se As As Se Se Se Se As As Se Se As As Se Se Se Se As As Se Se As As Se Se Se Se As As Se Se As As Se Se Se Se As As Se Se As As Se Se Cd S Cd S Cd S Cd S Cd S Cd S Cd S Cd S Cd S Cd S Cd S Cd S Cd S Cd S Cd S Cd S Cd S Cd S Cd S Cd S Cd S Cd S", "substrate_atoms": 50, "positions_from_the_learned_potential_A": [[2.31, 10.37, 7.71], [2.38, 4.96, 7.86], [3.85, 12.05, 8.56], [3.94, 3.3, 8.7], [0.33, 7.64, 8.76], [2.53, 1.57, 9.7], [1.75, 9.35, 9.79], [1.75, 6.02, 9.91], [0.17, 11.0, 10.62], [0.22, 4.33, 10.79], [4.12, 7.92, 12.69], [4.18, 1.18, 12.98], [2.62, 6.2, 13.54], [2.61, 2.86, 13.76], [1.81, 10.65, 13.8], [4.01, 4.59, 14.76], [0.4, 8.92, 14.81], [0.52, 0.13, 15.03], [1.97, 7.25, 15.59], [2.02, 1.86, 15.88], [2.17, 10.26, 17.68], [2.23, 4.88, 17.97], [3.68, 11.99, 18.53], [3.8, 3.2, 18.75], [0.18, 7.53, 18.8], [2.39, 1.47, 19.76], [1.59, 9.26, 19.8], [1.58, 5.93, 20.02], [0.02, 10.94, 20.58], [0.07, 4.2, 20.87], [4.12, 7.92, 22.67], [4.18, 1.18, 22.96], [2.62, 6.2, 23.52], [2.61, 2.86, 23.74], [1.81, 10.65, 23.79], [4.01, 4.59, 24.75], [0.4, 8.92, 24.79], [0.52, 0.13, 25.01], [1.97, 7.25, 25.57], [2.02, 1.86, 25.86], [2.22, 10.42, 27.79], [2.26, 4.91, 27.91], [3.75, 12.07, 28.72], [3.85, 3.29, 28.75], [0.22, 7.63, 28.72], [2.41, 1.59, 29.79], [1.58, 9.29, 29.82], [1.65, 6.06, 29.94], [0.06, 10.93, 30.77], [0.09, 4.4, 30.82], [2.7, 8.69, 52.18], [0.55, 7.61, 52.77], [0.57, 6.06, 50.79], [2.72, 4.65, 50.67], [2.69, 9.1, 48.65], [0.54, 7.68, 48.72], [0.56, 6.11, 46.71], [2.72, 4.68, 46.7], [2.69, 9.14, 44.71], [0.54, 7.71, 44.71], [0.56, 6.11, 42.71], [2.72, 4.68, 42.71], [2.69, 9.14, 40.71], [0.54, 7.71, 40.71], [0.56, 6.11, 38.71], [2.72, 4.68, 38.71], [2.67, 9.1, 36.76], [0.52, 7.69, 36.7], [0.58, 6.11, 34.65], [2.73, 4.71, 34.73], [2.81, 8.89, 32.98], [0.65, 7.66, 32.62], [2.76, 2.63, 52.18], [0.6, 1.55, 52.77], [0.62, 0.0, 50.79], [2.67, 10.71, 50.67], [2.74, 3.04, 48.65], [0.59, 1.62, 48.72], [0.61, 0.05, 46.71], [2.66, 10.74, 46.7], [2.74, 3.08, 44.71], [0.59, 1.65, 44.71], [0.61, 0.05, 42.71], [2.66, 10.74, 42.71], [2.74, 3.08, 40.71], [0.59, 1.65, 40.71], [0.61, 0.05, 38.71], [2.66, 10.74, 38.71], [2.76, 3.07, 36.74], [0.61, 1.64, 36.73], [0.49, 12.11, 34.74], [2.65, 10.69, 34.73], [2.66, 2.73, 33.16], [0.52, 1.56, 32.81]], "relaxed_positions_A": [[2.31, 10.37, 7.71], [2.38, 4.96, 7.86], [3.85, 12.05, 8.56], [3.94, 3.3, 8.7], [0.33, 7.64, 8.76], [2.53, 1.57, 9.7], [1.75, 9.35, 9.79], [1.75, 6.02, 9.91], [0.17, 11.0, 10.62], [0.22, 4.33, 10.79], [4.12, 7.92, 12.69], [4.18, 1.18, 12.98], [2.62, 6.2, 13.54], [2.61, 2.86, 13.76], [1.81, 10.65, 13.8], [4.01, 4.59, 14.76], [0.4, 8.92, 14.81], [0.52, 0.13, 15.03], [1.97, 7.25, 15.59], [2.02, 1.86, 15.88], [2.17, 10.26, 17.68], [2.23, 4.88, 17.97], [3.68, 11.99, 18.53], [3.8, 3.2, 18.75], [0.18, 7.53, 18.8], [2.39, 1.47, 19.76], [1.59, 9.26, 19.8], [1.58, 5.93, 20.02], [0.02, 10.94, 20.58], [0.07, 4.2, 20.87], [4.12, 7.92, 22.67], [4.18, 1.18, 22.96], [2.62, 6.2, 23.52], [2.61, 2.86, 23.74], [1.81, 10.65, 23.79], [4.01, 4.59, 24.75], [0.4, 8.92, 24.79], [0.52, 0.13, 25.01], [1.97, 7.25, 25.57], [2.02, 1.86, 25.86], [2.21, 10.41, 27.77], [2.25, 4.9, 27.92], [3.74, 12.07, 28.71], [3.84, 3.28, 28.75], [0.22, 7.62, 28.69], [2.43, 1.59, 29.81], [1.57, 9.29, 29.8], [1.63, 6.05, 29.94], [0.06, 10.95, 30.75], [0.09, 4.39, 30.83], [2.71, 8.69, 52.18], [0.55, 7.6, 52.78], [0.57, 6.06, 50.79], [2.72, 4.64, 50.68], [2.69, 9.1, 48.65], [0.54, 7.67, 48.73], [0.56, 6.1, 46.71], [2.72, 4.67, 46.71], [2.69, 9.13, 44.71], [0.54, 7.7, 44.71], [0.56, 6.1, 42.71], [2.72, 4.67, 42.71], [2.69, 9.13, 40.72], [0.54, 7.7, 40.71], [0.56, 6.1, 38.72], [2.72, 4.67, 38.72], [2.67, 9.1, 36.76], [0.52, 7.68, 36.7], [0.58, 6.11, 34.64], [2.73, 4.71, 34.72], [2.8, 8.88, 32.99], [0.64, 7.66, 32.61], [2.76, 2.63, 52.18], [0.61, 1.54, 52.78], [0.62, -0.0, 50.79], [2.67, 10.7, 50.68], [2.75, 3.04, 48.65], [0.59, 1.61, 48.73], [0.62, 0.04, 46.71], [2.66, 10.73, 46.71], [2.74, 3.07, 44.71], [0.59, 1.64, 44.71], [0.62, 0.04, 42.71], [2.66, 10.73, 42.71], [2.74, 3.07, 40.72], [0.59, 1.64, 40.71], [0.62, 0.04, 38.72], [2.66, 10.73, 38.72], [2.76, 3.08, 36.73], [0.61, 1.64, 36.74], [0.5, 12.11, 34.74], [2.66, 10.68, 34.74], [2.68, 2.74, 33.12], [0.53, 1.56, 32.82]], "largest_force_eV_per_A": 0.022}, "run_times": ["structure search with the learned potential PET-MAD and D3 (94 atoms): 194 s on 16 vCPUs (Intel Xeon).", "r²SCAN+rVV10 potentials and edges of a bulk crystal in our DFT code, 2 runs (2 to 20 atoms): 7 to 13 s each on 16 vCPUs (AMD EPYC, Intel Xeon).", "HSE06 band edges of a bulk crystal in our DFT code, 2 runs (2 to 20 atoms): 7 to 35 s each on 16 vCPUs (AMD EPYC, Intel Xeon).", "r²SCAN+rVV10 relaxation of a slab in our DFT code, 3 runs (44 to 94 atoms): 35 to 172 s each on 16 vCPUs (AMD EPYC).", "r²SCAN+rVV10 single point of a slab in our DFT code, 3 runs (44 to 94 atoms): 23 to 114 s each on 16 vCPUs (AMD EPYC)."]}